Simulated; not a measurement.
{"formula": "SrAl2(P2O7)2", "space_group": "P-1", "property": "elastic stiffness", "method": {"name": "r²SCAN, from the stresses under strains of about 1% with the atoms relaxed, at 0 K", "program": "dft", "known_error": "In our tests of r²SCAN on semiconductors and insulators without moments, the bulk modulus was typically 6% from the measured one (167 crystals), and the shear modulus 4%, mostly too high (57)."}, "notes": ["The constants are the independent ones, in Voigt's notation, with x along a and y in the plane of a and b.", "The first three moduli are a polycrystal's, as Hill's means of Reuss's and Voigt's bounds, and they give the sound speeds and the Debye temperature. The hydrostatic bulk modulus is a single crystal's, in the limit of zero pressure. The minimum conductivity is Cahill's estimate of what vibrations alone would carry in the same solid fully disordered, at high temperature, and isn't the crystal's.", "An elastically stable crystal can still have unstable vibrations.", "The remaining notes are on the crystal's structure and ground state.", "The gap in r²SCAN is typically 20 to 30% too narrow, by our tests."], "structure": {"cell": {"a": 4.694, "b": 6.964, "c": 7.624, "alpha": 89.66, "beta": 87.01, "gamma": 74.29}, "sites": [["Sr", "1a", 0, 0, 0], ["Al", "1b", 0, 0, 0.5], ["Al", "1e", 0.5, 0.5, 0], ["P", "2i", 0.0257, 0.3796, 0.2474], ["P", "2i", 0.3875, 0.2333, 0.6946], ["O", "2i", 0.0937, 0.1845, 0.3436], ["O", "2i", 0.1407, 0.6434, 0.916], ["O", "2i", 0.1803, 0.0976, 0.6953], ["O", "2i", 0.1987, 0.451, 0.6364], ["O", "2i", 0.3023, 0.442, 0.2011], ["O", "2i", 0.358, 0.8205, 0.4378], ["O", "2i", 0.4762, 0.2502, 0.8851]], "relaxed_in": "r²SCAN", "starting_structure": "a guess, made by putting other elements into another crystal's structure, and relaxing or resizing it with learned potentials"}, "values": {"bulk_modulus_GPa": 93.1, "shear_modulus_GPa": 59.6, "young_modulus_GPa": 147, "poisson_ratio": 0.24, "elastically_stable": true, "elastic_constants_GPa": {"C11": 202, "C12": 51.5, "C13": 48.2, "C22": 228, "C23": 56.0, "C33": 146, "C44": 69.8, "C55": 67.8, "C66": 43.9, "C14": 6.4, "C15": -17.1, "C16": 17.7, "C24": 20.3, "C25": -22.2, "C26": 3.5, "C34": -15.4, "C35": -1.1, "C36": 16.9, "C45": 7.2, "C46": 3.9, "C56": 10.7}, "density_g_per_cm3": 3.39, "hydrostatic_bulk_modulus_GPa": 87.6, "bulk_modulus_bounds_GPa": [87.6, 98.6], "shear_modulus_bounds_GPa": [55.0, 64.3], "universal_anisotropy_index": 0.97, "bulk_over_shear_modulus": 1.56, "young_moduli_along_x_y_z_GPa": [172, 184, 114], "linear_compressibilities_along_x_y_z_per_TPa": [3.64, 2.61, 5.16], "longitudinal_sound_speed_km_per_s": 7.13, "transverse_sound_speed_km_per_s": 4.19, "mean_sound_speed_km_per_s": 4.65, "debye_temperature_K": 615, "minimum_lattice_thermal_conductivity_W_per_m_K": 1.7}, "ground_state": {"method": "r²SCAN", "program": "dft", "energy_above_hull_meV_per_atom": 0, "magnetic_order": "none"}, "run_times": {"this_property": ["r²SCAN relaxation in a fixed cell for the elastic constants, 13 runs (21 atoms, 84 k-points): from 10 s (1 step) to 41 s (6 steps) on 16 vCPUs (AMD EPYC), summing to 5.7 min."]}}